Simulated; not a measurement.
{"material": "R-3m La₂GeI₂(0001) on Pm-3m SrTiO₃(110)", "family": "junctions of semiconductors and insulators", "design": {"substrate": "SrTiO3", "film": "La2GeI2", "fit": 1}, "method": "One abrupt interface between two stoichiometric slabs in vacuum, at 0 K, with the film strained to the substrate. Each crystal was relaxed beforehand in r²SCAN+rVV10 in VASP. The learned potential PET-MAD ranked its faces and endings, and with D3 chose the arrangement, and but for a ferromagnet set the film's thinning and inner displacements and each slab's far face, which DFT holds as they are. r²SCAN+rVV10 in our DFT code (PAW, 480 eV, dipole correction) relaxed up to 6 Å on each side of the interface, and the same atoms of each slab alone, for up to three pairs of endings. The values are those of the pair with the highest work of separation less what its two cuts cost in the potential. Band edges are those of the unstrained bulk crystals in HSE06, plus any spin–orbit shift from r²SCAN in VASP, lined up by the atoms' potentials in each slab's middle, and followed to the interface along any field there.", "check_against_measurements": {"summary": "The valence offsets were compared with published measurements on 103 pairs, whatever face was measured, and the conduction offsets on 40, many of them derived from measured gaps. They were 0.91 and 0.93 eV off (root mean square). Half of the valence offsets were within 0.38 eV, but 19 missed by over 1 eV, and the worst by 3.9 eV. Sorted afterwards, those with a face that is said to be made neutral by a partly filled plane, or with a warning of a field, did no better than predicting no change, and those with a gap of over 6 eV were about 1.2 eV off. The work and the dipole are unchecked. About a fifth of the library was added after this comparison: most of its magnets, ordered alloys and semimetals, every crystal of over 24 atoms, and those with Pr, Nd or a noble gas.", "properties": {"valence offset": {"bar": "missed, with a mean error in a change of 0.92 eV, against a bar of 0.35 and 1.76 for predicting no change", "least_change_taken_as_resolved": "0.95 eV"}, "conduction offset": {"bar": "missed, with a mean error in a change of 0.70 eV, against a bar of 0.35 and 1.42 for predicting no change", "least_change_taken_as_resolved": "0.95 eV"}}}, "known_limit": "An outer plane is only partly filled on SrTiO₃(110) (which keeps O of a plane of O₂). Such a face's bare levels may be far from a real surface's, and so may the line-up where the crystals hardly bond. The comparison with measurements didn't count these among its partly filled polar planes. Our DFT code often warns that a k-mesh, which is shifted off Γ, lacks the crystal's symmetry. For 107 bulk crystals with that warning, the HSE06 gaps were within 0.1 eV of VASP's. Its effect on the slabs is untested.", "warnings": ["Nothing tests whether the two crystals would react, or whether this interface could be grown. Other faces, endings or oxygen contents can give very different values."], "substrate": {"formula": "SrTiO3", "space_group": "Pm-3m", "lattice_lengths_A": [3.902, 3.902, 3.902], "face": "(110)", "cells_in_the_ending": 1, "outer_planes_before_relaxing": "O, SrTiO at 1.4 Å, O₂ at 2.8 Å", "hse06_gap_eV": 3.34, "spin_orbit_coupling_included": true, "bare_ionisation_energy_eV": 7.16, "bare_electron_affinity_eV": 3.82}, "film": {"formula": "La2GeI2", "space_group": "R-3m", "lattice_lengths_A": [4.477, 4.477, 32.445], "face": "(0001)", "cells_in_the_ending": 1, "outer_planes_before_relaxing": "I, La at 2.1 Å", "hse06_gap_eV": 0.64, "spin_orbit_coupling_included": true, "bare_ionisation_energy_eV": 5.06, "bare_electron_affinity_eV": 4.43}, "fit": "5 cells of La₂GeI₂(0001) on 4 of SrTiO₃(110), with [10-10] along [001], in 86.1 Å² and 215 atoms; the film is strained by +0.6% and −1.4% in the plane and +0.6% along its normal", "values": {"valence_offset_eV": 1.95, "conduction_offset_eV": -0.75, "work_of_separation_J_per_m2": 0.27, "shortest_distance_across_A": 3.33, "interface_dipole_eV": -0.15, "alignment": "straddling (type I), with the lower conduction edge in La₂GeI₂ and the higher valence edge in La₂GeI₂"}, "standard_errors": {}, "definitions": {"valence_offset_eV": "The film's valence edge less the substrate's.", "conduction_offset_eV": "The film's conduction edge less the substrate's.", "work_of_separation_J_per_m2": "The energy to part the interface into two relaxed slabs, with the film still strained.", "shortest_distance_across_A": "The shortest distance between an atom of the substrate and one of the film.", "interface_dipole_eV": "How far joining raises the film's levels against the substrate's, from where a common vacuum level puts them."}, "search": ["the learned potential PET-MAD, with D3's dispersion, relaxed 32 placings, and has a work of separation of 0.32 J/m² for this one", "SrTiO₃ ends, before relaxing and in one cell of its face, in O, SrTiO at 1.4 Å, O₂ at 2.8 Å", "La₂GeI₂ ends, before relaxing and in one cell of its face, in I, La at 2.1 Å"], "other_endings": [], "bonding": "shortest distance across 3.33 Å (I–O, the film's atom first); contacts within 1.17 times their covalent radii and 0.7 Å of both atoms' shortest: I–Sr 3.5 per nm² at 3.62–3.84 Å", "structure": {"cell_A": [[-7.804, 0.0, 0.0], [-3.902, -11.036, 0.0], [0.0, 0.0, 64.0]], "symbols": "O Sr Ti O O O Sr Ti O O O Sr Ti O O O Sr Ti O O O Sr Ti O O O Sr Ti O O O Sr Ti O O O Sr Ti O O O Sr Ti O O O Sr Ti O O O Sr Ti O O O Sr Ti O O O Sr Ti O O O Sr Ti O O O Sr Ti O O O Sr Ti O O O Sr Ti O O O Sr Ti O O O Sr Ti O O O Sr Ti O O O Sr Ti O O O Sr Ti O O O Sr Ti O O O Sr Ti O O O Sr Ti O O O Sr Ti O O O Sr Ti O O O Sr Ti O O I La Ge La I I La Ge La I I La Ge La I I La Ge La I I La Ge La I I La Ge La I I La Ge La I I La Ge La I I La Ge La I I La Ge La I I La Ge La I I La Ge La I I La Ge La I I La Ge La I I La Ge La I", "substrate_atoms": 140, "positions_from_the_learned_potential_A": [[-5.85, -1.08, 6.77], [-7.8, -5.44, 7.85], [-5.85, -2.48, 7.8], [-7.8, -2.92, 7.67], [-5.85, -4.32, 9.09], [-5.85, -1.55, 9.35], [-7.8, -2.72, 10.62], [-5.85, -5.45, 10.57], [-7.8, -5.54, 10.58], [-5.85, -1.38, 11.97], [-5.85, -4.14, 11.97], [-7.8, -5.52, 13.35], [-5.85, -2.76, 13.35], [-7.8, -2.76, 13.35], [-5.85, -4.14, 14.73], [-5.85, -1.38, 14.73], [-7.8, -2.76, 16.11], [-5.85, -5.52, 16.11], [-7.8, -5.52, 16.11], [-5.85, -1.38, 17.48], [-5.85, -4.14, 17.48], [-7.8, -5.52, 18.86], [-5.85, -2.76, 18.86], [-7.8, -2.76, 18.86], [-5.84, -4.11, 20.31], [-5.86, -1.36, 20.17], [-7.8, -2.76, 21.56], [-5.86, -5.48, 21.64], [-7.8, -5.56, 21.62], [-5.89, -1.63, 22.8], [-5.86, -4.4, 23.17], [-7.8, -5.51, 24.39], [-5.86, -2.56, 24.35], [-7.8, -2.98, 24.5], [-5.85, -1.18, 25.42], [-1.95, -1.08, 6.77], [-3.9, -5.44, 7.85], [-1.95, -2.48, 7.8], [-3.9, -2.92, 7.67], [-1.95, -4.32, 9.09], [-1.95, -1.55, 9.35], [-3.9, -2.72, 10.62], [-1.95, -5.45, 10.57], [-3.9, -5.54, 10.58], [-1.95, -1.38, 11.97], [-1.95, -4.14, 11.97], [-3.9, -5.52, 13.35], [-1.95, -2.76, 13.35], [-3.9, -2.76, 13.35], [-1.95, -4.14, 14.73], [-1.95, -1.38, 14.73], [-3.9, -2.76, 16.11], [-1.95, -5.52, 16.11], [-3.9, -5.52, 16.11], [-1.95, -1.38, 17.48], [-1.95, -4.14, 17.48], [-3.9, -5.52, 18.86], [-1.95, -2.76, 18.86], [-3.9, -2.76, 18.86], [-1.96, -4.12, 20.31], [-1.95, -1.36, 20.17], [-3.9, -2.75, 21.58], [-1.96, -5.48, 21.64], [-3.9, -5.58, 21.64], [-1.91, -1.62, 22.81], [-1.95, -4.4, 23.17], [-3.9, -5.48, 24.43], [-1.95, -2.56, 24.35], [-3.9, -2.93, 24.41], [-1.95, -1.19, 25.42], [-5.85, -6.6, 6.77], [-7.8, -10.96, 7.85], [-5.85, -8.0, 7.8], [-7.8, -8.43, 7.67], [-5.85, -9.83, 9.09], [-5.85, -7.07, 9.35], [-7.8, -8.24, 10.62], [-5.85, -10.97, 10.57], [-3.9, -0.02, 10.58], [-5.85, -6.9, 11.97], [-5.85, -9.66, 11.97], [-3.9, 0.0, 13.35], [-5.85, -8.28, 13.35], [-7.8, -8.28, 13.35], [-5.85, -9.66, 14.73], [-5.85, -6.9, 14.73], [-7.8, -8.28, 16.11], [-1.95, 0.0, 16.11], [-3.9, 0.0, 16.11], [-5.85, -6.9, 17.48], [-5.85, -9.66, 17.48], [-3.9, 0.0, 18.86], [-5.85, -8.28, 18.86], [-7.8, -8.28, 18.86], [-5.86, -9.63, 20.31], [-5.85, -6.88, 20.17], [-7.81, -8.27, 21.56], [-5.86, -11.0, 21.64], [-3.9, -0.07, 21.64], [-5.87, -7.14, 22.8], [-5.86, -9.92, 23.17], [-7.8, -11.01, 24.41], [-5.85, -8.08, 24.35], [-7.81, -8.47, 24.49], [-5.82, -6.7, 25.42], [-9.75, -6.6, 6.77], [-3.9, -10.96, 7.85], [-9.75, -8.0, 7.8], [-3.9, -8.43, 7.67], [-9.75, -9.83, 9.09], [-9.76, -7.07, 9.35], [-3.9, -8.24, 10.62], [-9.75, -10.97, 10.57], [-7.8, -0.02, 10.58], [-9.76, -6.9, 11.97], [-9.76, -9.66, 11.97], [0.0, 0.0, 13.35], [-9.76, -8.28, 13.35], [-3.9, -8.28, 13.35], [-9.76, -9.66, 14.73], [-9.76, -6.9, 14.73], [-3.9, -8.28, 16.11], [-5.85, 0.0, 16.11], [0.0, 0.0, 16.11], [-9.76, -6.9, 17.48], [-9.76, -9.66, 17.48], [0.0, 0.0, 18.86], [-9.76, -8.28, 18.86], [-3.9, -8.28, 18.86], [-9.74, -9.64, 20.31], [-9.76, -6.88, 20.17], [-3.91, -8.27, 21.57], [-9.77, -11.0, 21.64], [-7.8, -0.03, 21.62], [-9.73, -7.14, 22.81], [-9.75, -9.92, 23.17], [-3.9, -11.02, 24.39], [-9.75, -8.08, 24.35], [-3.9, -8.48, 24.42], [-9.78, -6.7, 25.42], [-9.02, -3.95, 57.23], [-6.44, -3.95, 55.15], [-7.75, -1.74, 53.47], [-9.05, -3.95, 51.78], [-6.47, -3.95, 49.71], [-7.73, -1.75, 46.34], [-5.14, -1.75, 44.27], [-6.45, -3.95, 42.58], [-7.75, -1.74, 40.91], [-5.17, -1.74, 38.83], [-6.43, -3.96, 35.46], [-7.74, -1.75, 33.39], [-5.14, -1.74, 31.71], [-6.46, -3.95, 30.05], [-7.77, -1.77, 28.03], [-5.12, -6.16, 57.23], [-2.54, -6.16, 55.15], [-3.85, -3.95, 53.47], [-5.15, -6.16, 51.78], [-2.56, -6.16, 49.71], [-3.83, -3.96, 46.34], [-9.04, -3.95, 44.27], [-2.55, -6.16, 42.58], [-3.85, -3.95, 40.91], [-9.07, -3.95, 38.83], [-2.53, -6.16, 35.46], [-3.84, -3.95, 33.39], [-9.07, -3.96, 31.7], [-2.56, -6.17, 30.01], [-3.89, -3.97, 27.9], [-5.12, -10.57, 57.23], [-10.34, -10.57, 55.15], [-3.85, -8.37, 53.47], [-5.15, -10.57, 51.78], [-10.37, -10.57, 49.71], [-3.83, -8.37, 46.34], [-9.04, -8.37, 44.27], [-10.35, -10.57, 42.58], [-3.85, -8.37, 40.91], [-9.07, -8.36, 38.83], [-10.33, -10.58, 35.46], [-3.84, -8.37, 33.39], [-9.05, -8.37, 31.7], [-10.37, -10.58, 30.04], [-3.89, -8.41, 27.95], [-9.02, -8.36, 57.23], [-6.44, -8.37, 55.15], [-7.75, -6.16, 53.47], [-9.05, -8.37, 51.78], [-6.47, -8.36, 49.71], [-7.73, -6.16, 46.34], [-5.14, -6.16, 44.27], [-6.45, -8.37, 42.58], [-7.75, -6.16, 40.91], [-5.17, -6.16, 38.83], [-6.43, -8.37, 35.46], [-7.74, -6.16, 33.39], [-5.15, -6.16, 31.71], [-6.45, -8.36, 30.03], [-7.78, -6.12, 28.03], [-5.12, -1.74, 57.23], [-2.54, -1.75, 55.15], [-7.75, -10.57, 53.47], [-5.15, -1.74, 51.78], [-2.56, -1.74, 49.71], [-7.73, -10.58, 46.34], [-5.14, -10.58, 44.27], [-2.55, -1.75, 42.58], [-7.75, -10.57, 40.91], [-5.17, -10.57, 38.83], [-2.53, -1.75, 35.46], [-7.74, -10.58, 33.39], [-5.16, -10.58, 31.71], [-2.55, -1.75, 30.01], [-7.79, -10.53, 27.97]], "relaxed_positions_A": [[-5.85, -1.08, 6.77], [-7.8, -5.44, 7.85], [-5.85, -2.48, 7.8], [-7.8, -2.92, 7.67], [-5.85, -4.32, 9.09], [-5.85, -1.55, 9.35], [-7.8, -2.72, 10.62], [-5.85, -5.45, 10.57], [-7.8, -5.54, 10.58], [-5.85, -1.38, 11.97], [-5.85, -4.14, 11.97], [-7.8, -5.52, 13.35], [-5.85, -2.76, 13.35], [-7.8, -2.76, 13.35], [-5.85, -4.14, 14.73], [-5.85, -1.38, 14.73], [-7.8, -2.76, 16.11], [-5.85, -5.52, 16.11], [-7.8, -5.52, 16.11], [-5.85, -1.38, 17.48], [-5.85, -4.14, 17.48], [-7.8, -5.52, 18.86], [-5.85, -2.76, 18.86], [-7.8, -2.76, 18.86], [-5.85, -4.12, 20.31], [-5.86, -1.36, 20.18], [-7.81, -2.77, 21.56], [-5.86, -5.49, 21.64], [-7.8, -5.56, 21.62], [-5.89, -1.62, 22.81], [-5.86, -4.39, 23.16], [-7.8, -5.51, 24.38], [-5.86, -2.56, 24.36], [-7.8, -2.98, 24.51], [-5.85, -1.16, 25.41], [-1.95, -1.08, 6.77], [-3.9, -5.44, 7.85], [-1.95, -2.48, 7.8], [-3.9, -2.92, 7.67], [-1.95, -4.32, 9.09], [-1.95, -1.55, 9.35], [-3.9, -2.72, 10.62], [-1.95, -5.45, 10.57], [-3.9, -5.54, 10.58], [-1.95, -1.38, 11.97], [-1.95, -4.14, 11.97], [-3.9, -5.52, 13.35], [-1.95, -2.76, 13.35], [-3.9, -2.76, 13.35], [-1.95, -4.14, 14.73], [-1.95, -1.38, 14.73], [-3.9, -2.76, 16.11], [-1.95, -5.52, 16.11], [-3.9, -5.52, 16.11], [-1.95, -1.38, 17.48], [-1.95, -4.14, 17.48], [-3.9, -5.52, 18.86], [-1.95, -2.76, 18.86], [-3.9, -2.76, 18.86], [-1.96, -4.12, 20.31], [-1.95, -1.36, 20.18], [-3.9, -2.76, 21.59], [-1.95, -5.49, 21.64], [-3.9, -5.57, 21.64], [-1.91, -1.62, 22.81], [-1.94, -4.39, 23.16], [-3.9, -5.49, 24.39], [-1.94, -2.56, 24.36], [-3.9, -2.93, 24.42], [-1.95, -1.17, 25.41], [-5.85, -6.6, 6.77], [-7.8, -10.96, 7.85], [-5.85, -8.0, 7.8], [-7.8, -8.43, 7.67], [-5.85, -9.83, 9.09], [-5.85, -7.07, 9.35], [-7.8, -8.24, 10.62], [-5.85, -10.97, 10.57], [-3.9, -0.02, 10.58], [-5.85, -6.9, 11.97], [-5.85, -9.66, 11.97], [-3.9, 0.0, 13.35], [-5.85, -8.28, 13.35], [-7.8, -8.28, 13.35], [-5.85, -9.66, 14.73], [-5.85, -6.9, 14.73], [-7.8, -8.28, 16.11], [-1.95, 0.0, 16.11], [-3.9, 0.0, 16.11], [-5.85, -6.9, 17.48], [-5.85, -9.66, 17.48], [-3.9, 0.0, 18.86], [-5.85, -8.28, 18.86], [-7.8, -8.28, 18.86], [-5.86, -9.64, 20.31], [-5.85, -6.88, 20.18], [-7.81, -8.28, 21.57], [-5.86, -11.01, 21.64], [-3.9, -0.07, 21.63], [-5.87, -7.14, 22.81], [-5.86, -9.91, 23.16], [-7.8, -11.02, 24.39], [-5.85, -8.08, 24.36], [-7.8, -8.47, 24.48], [-5.83, -6.69, 25.41], [-9.75, -6.6, 6.77], [-3.9, -10.96, 7.85], [-9.75, -8.0, 7.8], [-3.9, -8.43, 7.67], [-9.75, -9.83, 9.09], [-9.76, -7.07, 9.35], [-3.9, -8.24, 10.62], [-9.75, -10.97, 10.57], [-7.8, -0.02, 10.58], [-9.76, -6.9, 11.97], [-9.76, -9.66, 11.97], [0.0, 0.0, 13.35], [-9.76, -8.28, 13.35], [-3.9, -8.28, 13.35], [-9.76, -9.66, 14.73], [-9.76, -6.9, 14.73], [-3.9, -8.28, 16.11], [-5.85, 0.0, 16.11], [0.0, 0.0, 16.11], [-9.76, -6.9, 17.48], [-9.76, -9.66, 17.48], [0.0, 0.0, 18.86], [-9.76, -8.28, 18.86], [-3.9, -8.28, 18.86], [-9.74, -9.64, 20.31], [-9.76, -6.88, 20.18], [-3.9, -8.28, 21.58], [-9.76, -11.01, 21.64], [-7.8, -0.03, 21.62], [-9.74, -7.14, 22.81], [-9.74, -9.91, 23.16], [-3.9, -11.02, 24.37], [-9.76, -8.08, 24.36], [-3.9, -8.48, 24.43], [-9.78, -6.69, 25.41], [-9.02, -3.95, 57.26], [-6.44, -3.95, 55.18], [-7.75, -1.74, 53.5], [-9.06, -3.95, 51.81], [-6.47, -3.95, 49.73], [-7.73, -1.75, 46.36], [-5.14, -1.75, 44.29], [-6.45, -3.95, 42.61], [-7.75, -1.74, 40.93], [-5.17, -1.74, 38.86], [-6.43, -3.95, 35.48], [-7.74, -1.75, 33.41], [-5.14, -1.74, 31.73], [-6.46, -3.95, 30.06], [-7.78, -1.76, 28.05], [-5.12, -6.16, 57.26], [-2.54, -6.16, 55.18], [-3.85, -3.95, 53.5], [-5.15, -6.16, 51.81], [-2.56, -6.16, 49.73], [-3.83, -3.95, 46.36], [-9.04, -3.95, 44.29], [-2.55, -6.16, 42.61], [-3.85, -3.95, 40.93], [-9.07, -3.95, 38.86], [-2.53, -6.16, 35.48], [-3.84, -3.95, 33.41], [-9.06, -3.95, 31.73], [-2.57, -6.17, 30.04], [-3.89, -3.96, 27.91], [-5.12, -10.57, 57.26], [-10.34, -10.57, 55.18], [-3.85, -8.36, 53.5], [-5.15, -10.57, 51.81], [-10.37, -10.57, 49.73], [-3.83, -8.37, 46.36], [-9.04, -8.37, 44.29], [-10.35, -10.57, 42.61], [-3.85, -8.37, 40.93], [-9.07, -8.36, 38.86], [-10.33, -10.58, 35.48], [-3.84, -8.37, 33.41], [-9.06, -8.37, 31.73], [-10.37, -10.58, 30.05], [-3.89, -8.4, 27.98], [-9.02, -8.36, 57.26], [-6.44, -8.37, 55.18], [-7.75, -6.16, 53.5], [-9.06, -8.37, 51.81], [-6.47, -8.36, 49.73], [-7.73, -6.16, 46.36], [-5.14, -6.16, 44.29], [-6.45, -8.37, 42.61], [-7.75, -6.16, 40.93], [-5.17, -6.16, 38.86], [-6.43, -8.37, 35.48], [-7.74, -6.16, 33.41], [-5.15, -6.16, 31.73], [-6.46, -8.36, 30.05], [-7.78, -6.13, 28.04], [-5.12, -1.74, 57.26], [-2.54, -1.74, 55.18], [-7.75, -10.57, 53.5], [-5.15, -1.74, 51.81], [-2.56, -1.74, 49.73], [-7.73, -10.58, 46.36], [-5.14, -10.57, 44.29], [-2.55, -1.74, 42.61], [-7.75, -10.57, 40.93], [-5.17, -10.57, 38.86], [-2.53, -1.75, 35.48], [-7.74, -10.57, 33.41], [-5.16, -10.58, 31.73], [-2.56, -1.75, 30.03], [-7.79, -10.53, 27.97]], "largest_force_eV_per_A": 0.021}, "run_times": ["structure search with the learned potential PET-MAD and D3 (215 atoms): 398 s on 16 vCPUs (AMD EPYC).", "r²SCAN+rVV10 potentials and edges of a bulk crystal in our DFT code, 2 runs (5 atoms): 4 to 5 s each on 16 vCPUs (AMD EPYC).", "HSE06 band edges of a bulk crystal in our DFT code, 2 runs (5 atoms): 5 to 9 s each on 16 vCPUs (AMD EPYC, Intel Xeon).", "r²SCAN+rVV10 relaxation of a slab in our DFT code, 3 runs (75 to 215 atoms): 277 to 587 s each on 16 vCPUs (AMD EPYC, Intel Xeon).", "r²SCAN+rVV10 single point of a slab in our DFT code, 3 runs (75 to 215 atoms): 96 to 769 s each on 16 vCPUs (AMD EPYC, Intel Xeon)."]}